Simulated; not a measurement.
{"material": "amorphous As₃₉Ge₇Si₆S₄₈", "family": "chalcogenide glasses", "design": {"Ge": 7, "As": 39, "Sb": 0, "Si": 6, "Ga": 0, "chalcogens": {"S": 100}}, "nominal_atomic_percent": {"As": 39, "Ge": 7, "Si": 6, "S": 48.0}, "method": "One small cell of this glass, which a learned potential quenched from the melt. r²SCAN-D3 in the DFT code relaxed the atoms without spin, in a cell whose volume the potential had set, and HSE06 was run on the result. A gap lies between a cell's highest filled and lowest empty levels at Γ. The gap without tail states leaves about four orbitals per hundred atoms out of each band. The formation energy is from the elements' crystals, with no correction. The quench is many orders of magnitude faster than any real melt's, and the glass has no hydrogen or pores, so a deposited film may be denser or lighter. This composition may crystallise or unmix when it is really melted. In tests r²SCAN-D3 lowered the potential's resting cells by 20 to 75 meV/atom, so the potential's structures are approximate.", "check_against_measurements": "None of these values has been checked against measurements.", "atoms_in_the_cell": {"As": 32, "Ge": 5, "S": 39, "Si": 5}, "shows_crystalline_order": false, "formation_energy_ev_per_atom": -0.166, "r2scan_gap_ev": 1.322, "r2scan_gap_without_tail_states_ev": 2.044, "hse06_gap_ev": 1.834, "hse06_gap_without_tail_states_ev": 2.549, "relaxation": {"converged": true, "steps": 17, "energy_change_ev": -1.568, "largest_force_left_ev_per_angstrom": 0.051}, "structure_from_the_learned_potential": {"cubic_cell_side_angstrom": 13.168, "positions_angstrom": {"As": [[6.346, 0.877, 2.186], [5.22, 11.107, 4.18], [10.994, 1.674, 3.524], [3.529, 2.621, 3.895], [11.549, 10.695, 5.917], [7.711, 6.341, 0.423], [1.135, 8.541, 6.086], [3.41, 2.998, 1.374], [11.485, 7.883, 4.161], [8.906, 2.671, 10.438], [8.934, 9.626, 10.113], [7.022, 12.831, 4.279], [5.301, 3.909, 7.329], [0.768, 3.769, 3.546], [4.433, 7.537, 1.896], [11.488, 5.519, 9.916], [11.017, 6.302, 0.723], [2.83, 2.309, 9.148], [13.152, 9.75, 4.25], [1.701, 1.948, 6.891], [7.06, 9.144, 7.008], [8.628, 3.749, 2.485], [6.756, 9.244, 4.467], [9.386, 4.507, 0.266], [10.513, 7.143, 11.572], [4.99, 10.936, 1.636], [5.092, 7.412, 4.322], [12.974, 9.815, 7.759], [8.082, 11.888, 9.272], [12.896, 6.53, 5.729], [6.451, 4.857, 2.044], [5.876, 2.93, 5.003]], "Ge": [[2.151, 0.895, 1.507], [1.728, 9.089, 0.146], [0.122, 12.418, 0.037], [5.471, 9.78, 9.835], [0.657, 0.144, 8.196]], "S": [[6.736, 12.206, 0.959], [2.362, 12.354, 0.052], [3.529, 5.312, 6.933], [1.549, 4.281, 1.478], [9.868, 2.012, 5.478], [5.963, 0.879, 5.875], [1.42, 0.849, 10.167], [12.21, 12.155, 11.25], [6.007, 11.907, 10.128], [6.074, 8.988, 1.251], [7.685, 11.32, 7.103], [11.58, 0.258, 8.027], [3.709, 9.604, 11.255], [13.097, 1.148, 1.18], [9.268, 7.451, 1.645], [6.802, 5.964, 3.974], [6.828, 5.583, 7.313], [10.229, 8.861, 5.769], [2.738, 8.966, 2.306], [1.769, 4.171, 9.836], [12.163, 10.724, 1.039], [11.017, 3.485, 10.797], [2.127, 6.877, 12.643], [2.909, 0.44, 3.582], [4.903, 9.317, 7.712], [9.262, 10.433, 12.235], [8.795, 2.743, 8.174], [9.884, 6.094, 8.367], [7.074, 8.429, 10.567], [4.602, 6.23, 10.272], [12.691, 0.61, 4.653], [7.576, 4.534, 10.59], [1.506, 11.319, 7.701], [12.223, 8.643, 11.342], [11.67, 3.862, 3.234], [8.385, 1.667, 1.608], [12.944, 3.193, 7.0], [1.16, 5.915, 4.11], [1.808, 7.418, 9.181]], "Si": [[3.001, 5.675, 8.955], [11.74, 1.534, 6.316], [8.272, 4.757, 8.601], [3.078, 7.603, 10.914], [11.394, 10.424, 12.219]]}}, "structure_relaxed_by_dft": {"cubic_cell_side_angstrom": 13.168, "positions_angstrom": {"As": [[6.035, 0.652, 2.137], [5.093, 10.912, 4.139], [10.829, 2.219, 3.803], [3.419, 2.678, 4.09], [11.464, 10.919, 5.558], [7.66, 6.398, 0.63], [1.118, 8.79, 5.929], [3.38, 2.933, 1.532], [11.919, 8.259, 3.55], [9.155, 2.92, 11.035], [9.109, 9.625, 9.913], [6.864, 12.634, 4.202], [5.655, 3.562, 7.359], [0.76, 3.912, 3.662], [4.146, 7.417, 1.918], [11.637, 5.635, 10.157], [10.887, 6.124, 0.801], [2.95, 2.164, 9.187], [0.212, 10.217, 4.09], [1.752, 1.954, 6.951], [7.131, 8.919, 6.623], [8.262, 3.57, 2.631], [6.702, 9.055, 4.152], [9.154, 4.394, 0.449], [10.293, 7.113, 11.714], [4.851, 10.849, 1.611], [4.783, 7.501, 4.346], [12.724, 9.928, 7.505], [8.336, 11.75, 8.823], [12.8, 6.862, 5.417], [6.208, 4.872, 2.024], [5.854, 2.579, 5.012]], "Ge": [[2.009, 0.903, 1.819], [1.609, 9.11, 0.021], [13.008, 12.457, 0.413], [5.585, 9.839, 9.424], [0.682, 0.16, 8.272]], "S": [[6.715, 11.985, 0.994], [2.025, 12.126, 0.668], [3.823, 4.876, 6.978], [1.679, 4.397, 1.584], [9.936, 2.589, 5.882], [5.827, 0.545, 5.942], [1.578, 0.722, 10.259], [12.33, 12.059, 11.489], [6.27, 11.931, 9.669], [5.686, 8.821, 0.994], [8.15, 10.982, 6.709], [11.622, 0.34, 8.126], [3.74, 9.744, 10.696], [12.963, 1.312, 1.341], [9.304, 7.304, 1.944], [6.049, 5.62, 4.141], [7.224, 5.216, 7.184], [10.367, 8.983, 5.052], [2.364, 8.779, 2.189], [2.042, 4.065, 9.98], [11.58, 10.967, 1.306], [11.357, 3.593, 11.014], [2.375, 7.097, 12.393], [2.808, 0.494, 3.899], [5.018, 9.393, 7.336], [9.13, 10.557, 12.013], [8.868, 2.482, 8.731], [10.319, 5.775, 8.287], [7.233, 8.446, 10.072], [4.796, 6.299, 10.145], [12.511, 0.994, 4.745], [8.025, 4.855, 10.719], [1.36, 11.317, 7.663], [12.075, 8.596, 11.816], [11.702, 4.317, 3.392], [7.902, 1.711, 1.395], [13.149, 3.345, 7.219], [1.457, 5.878, 4.506], [1.968, 7.236, 8.846]], "Si": [[3.214, 5.502, 8.93], [11.781, 1.818, 6.583], [8.599, 4.577, 8.667], [3.216, 7.689, 10.546], [11.203, 10.467, 12.41]]}}, "run_times": ["a learned potential's quench at 0.5 K/ps in LAMMPS, 4 melts to a run, 4 runs (400 atoms): 5,523 to 6,563 s each on 4 vCPUs (AMD EPYC).", "a learned potential's quench of 6 small cells in LAMMPS (82 atoms): 265 s on 4 vCPUs (AMD EPYC).", "r²SCAN-D3 relaxation, 6 runs (81 to 83 atoms): 211 to 377 s each on 16 vCPUs (Intel Xeon).", "r²SCAN-D3 single point, 6 runs (81 to 83 atoms): 10 to 21 s each on 16 vCPUs (Intel Xeon).", "HSE06 single point, 6 runs (81 to 83 atoms): 28 to 64 s each on 16 vCPUs (Intel Xeon)."]}